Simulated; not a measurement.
{"subject": "The ideal tensile strength of the Σ5 (210)[001] symmetric tilt boundary of Cu (fcc), with Mo in place of Cu", "series": ["Tensile strength of the Σ5 (210)[001] symmetric tilt boundary of Cu (fcc) with guests, at 7.0 atoms per nm²", "Tensile strength of grain boundaries of Cu (fcc) with Mo"], "method": "Plane-wave PAW DFT in VASP 6.6.1 (our patched build, which its runs name), at 0 K, without vibrations or spin–orbit coupling. A periodic bicrystal is stretched along its boundaries' normal, with its width held at the bulk's and no shear strain, and its atoms are relaxed at each step. The strength is the highest normal stress on that path. r²SCAN, PBEsol and RPBE each have a path of their own, on their own lattice and with their own random shaking. The cell is too small for a crack or a dislocation to start locally, so this is an ideal strength, far above a real one. The cell has 30 sites, is 3.6 Å across at its narrowest, and has two equivalent boundaries about 12 Å apart. Their starting form was proposed by a search on potentials, relaxed by DFT in our DFT code, and scaled to VASP's lattice. Strains count from that clean cell's height. Each boundary has one Mo atom for every 0.14 nm², started at the site that was lowest for it in a wider cell, though another may be lower at this coverage. Whether so much would gather there isn't tested. A large guest's path starts compressed, and that of a small one on a site may start stretched. The clean boundary is pulled in the same cell, which may be wider than its smallest repeat, and so weaker. The steps are of 3% strain, until the stress has fallen by a fifth, or for three steps after its highest. A bicrystal goes on past such a fall while it has slid more than it has opened, and for up to six steps after its highest while its stress is rising again. Two more, of 1.5% and 0.75%, then start from the highest point so far, and from any earlier peak that it fell a fifth from. Each step's start is shaken by 0.02 Å, and relaxed without symmetry, by an optimiser of ours, to 0.008 eV/Å, or until its stress is 30% under the highest. So a stress that is marked as not fully relaxed shows only where we stopped, and might have fallen to nothing. No test for saddles follows, and the highest point usually lies slightly past an instability. The datasets are Cu and Mo_sv, the cutoff is 450 eV, and the Gaussian smearing is 0.15 eV. The bicrystal's mesh is 9×7×1. Stresses are corrected for the basis's own (Pulay) stress, which was found from the bulk's energies, and is +0.9 GPa in r²SCAN. The k-points that are listed for the lattice's runs are counted before the crystal's symmetry reduced them. At each step the guests start with large parallel moments, from a rough run with a Hubbard U, which the path itself doesn't have.", "known_errors": "In our tests, other shaking and a finer k-mesh changed 15 strengths of six boundaries by a median 2%, but one by over 10% (Cu with Bi), and moved Cu's stresses before the peak by up to 9% of its strength, and Al's by about 5%. Merely rerunning an Ir boundary that rearranges changed its strength by up to 12%. Doubling the cell's narrow side lowered the strength of Mo's Σ5 (310) by 11%, and made the Σ3 (111) of Mo and W give way sooner too, but didn't change that of NiAl's Σ5 (310). A second code, our DFT code, with the unstretched cell's height and shear relaxed, gave seven r²SCAN strengths from 5% lower to 0.5% higher. ", "lab_check": "This sort passed its lab check, of the sign of a guest's effect in metals, but with no margin. By the median of two or three boundaries, r²SCAN had the right sign for 36 of 37 pairs of guest and metal that mechanical tests find embrittled, and for 4 of 6 that they find strengthened. Three of those six changes are within 2% of zero, and it wrongly has Th weaken Ir by about 30%. Two more pairs had too few values. Most of the measurements are loose, and the strengths' sizes are unchecked.", "the_clean_boundary": {"strain_percent_and_stress_GPa": {"r²SCAN": [[0.0, 0.1], [3.0, 5.1], [6.0, 9.4], [9.0, 12.8], [12.0, 15.6], [15.0, 17.8], [16.5, 18.8], [17.25, 19.2], [18.0, 10.7, "not fully relaxed"]], "PBEsol": [[0.0, 0.2], [3.0, 5.4], [6.0, 9.8], [9.0, 13.3], [12.0, 16.2], [15.0, 18.5], [18.0, 20.2], [21.0, 21.4], [21.75, 14.6, "not fully relaxed"], [22.5, 15.1, "not fully relaxed"], [24.0, 14.5, "not fully relaxed"]], "RPBE": [[0.0, -0.2], [3.0, 3.8], [6.0, 7.1], [9.0, 9.7], [12.0, 11.7], [15.0, 13.4], [18.0, 14.8], [18.75, 9.6, "not fully relaxed"], [19.5, 9.9, "not fully relaxed"], [21.0, 9.8, "not fully relaxed"]]}, "strength_GPa": {"r²SCAN": 19.2, "PBEsol": 21.4, "RPBE": 14.8}, "r²SCAN_at_the_highest_stress": {"mean_sideways_stress_GPa": 13.2, "shear_stress_on_the_plane_GPa": 0.0}, "r²SCAN_structures": {"most_stretched_bond": {"atoms": "Cu–Cu", "length_A": {"at_0_percent": 2.66, "at_the_highest_stress": 3.28}, "its_nearer_atom_from_a_boundary_A": 0.0}, "roomiest_hole": {"at_0_percent": {"radius_to_the_nearest_nucleus_A": 2.0, "that_atom's_first_distance_from_a_boundary_A": 2}, "at_the_highest_stress": {"radius_to_the_nearest_nucleus_A": 2.3, "that_atom's_first_distance_from_a_boundary_A": 0}, "at_18_percent_not_fully_relaxed": {"radius_to_the_nearest_nucleus_A": 2.9, "that_atom's_first_distance_from_a_boundary_A": 2}}, "largest_sideways_slip_between_neighbours_A": {"at_the_highest_stress": 0.1, "at_18_percent_not_fully_relaxed": 0.7}}}, "the_boundary_with_Mo": {"strain_percent_and_stress_GPa": {"r²SCAN": [[0.0, -4.4], [3.0, 2.3], [6.0, 7.8], [9.0, 12.2], [12.0, 15.3], [15.0, 17.4], [18.0, 19.0], [21.0, 20.2], [24.0, 20.9], [25.5, 21.1], [26.25, 21.1], [27.0, 14.6, "not fully relaxed"]], "PBEsol": [[0.0, -4.2], [3.0, 2.7], [6.0, 8.6], [9.0, 13.3], [12.0, 16.9], [15.0, 19.5], [18.0, 21.3], [21.0, 22.4], [24.0, 22.9], [27.0, 23.1], [28.5, 23.1], [29.25, 23.1], [30.0, 23.0], [33.0, 16.2, "not fully relaxed"]], "RPBE": [[0.0, -2.5], [3.0, 2.6], [6.0, 6.9], [9.0, 10.3], [12.0, 12.7], [15.0, 14.3], [18.0, 15.3], [21.0, 16.0], [24.0, 16.4], [27.0, 16.6], [27.75, 16.7], [28.5, 16.6], [30.0, 11.2, "not fully relaxed"]]}, "strength_GPa": {"r²SCAN": 21.1, "PBEsol": 23.1, "RPBE": 16.7}, "r²SCAN_at_the_highest_stress": {"mean_sideways_stress_GPa": 14.8, "shear_stress_on_the_plane_GPa": 0.0, "largest_moment_in_a_PAW_sphere_muB": 2.8}, "r²SCAN_structures": {"most_stretched_bond": {"atoms": "Cu–Mo", "length_A": {"at_0_percent": 2.73, "at_the_highest_stress": 3.53}, "its_nearer_atom_from_a_boundary_A": 0.0}, "roomiest_hole": {"at_0_percent": {"radius_to_the_nearest_nucleus_A": 2.0, "that_atom's_first_distance_from_a_boundary_A": 2}, "at_the_highest_stress": {"radius_to_the_nearest_nucleus_A": 2.4, "that_atom's_first_distance_from_a_boundary_A": 0}, "at_27_percent_not_fully_relaxed": {"radius_to_the_nearest_nucleus_A": 2.7, "that_atom's_first_distance_from_a_boundary_A": 0}}, "largest_sideways_slip_between_neighbours_A": {"at_the_highest_stress": 0.1, "at_27_percent_not_fully_relaxed": 1.6}}}, "result": {"strength_GPa": {"r²SCAN": 21.1, "PBEsol": 23.1, "RPBE": 16.7}, "change_from_the_clean_boundary_percent": {"r²SCAN": 10.1, "PBEsol": 8.0, "RPBE": 12.7}, "agreement": "The methods span 28% of the highest strength. In r²SCAN and RPBE it's stronger than the clean boundary. In PBEsol it's within 10% of the clean boundary, which is too close to tell."}, "structure": {"about": "The bicrystal at its highest stress, relaxed in r²SCAN, in Cartesian Å. Its boundaries began near 0.5 and 0.0 of its height.", "cell": [[3.583, 0.0, 0.0], [-1.791, 4.006, 0.0], [0.0, 0.0, 31.042]], "atoms": ["Cu 0.90 2.45 1.49", "Cu 2.69 0.81 2.47", "Cu -0.89 3.21 3.43", "Cu 0.90 1.61 4.40", "Cu 0.90 4.01 5.36", "Cu -0.90 2.41 6.31", "Cu 0.90 0.80 7.29", "Cu 0.90 3.21 8.25", "Cu 2.69 1.60 9.22", "Cu 0.89 0.00 10.18", "Cu 0.89 2.40 11.14", "Cu 2.69 0.80 12.12", "Cu -0.89 3.19 13.08", "Cu 0.89 1.55 14.06", "Cu 0.89 1.55 16.99", "Cu -0.90 3.19 17.98", "Cu 2.69 0.79 18.94", "Cu 0.89 2.40 19.91", "Cu 0.89 -0.01 20.88", "Cu 2.69 1.60 21.83", "Cu 0.89 3.20 22.80", "Cu 0.89 0.80 23.77", "Cu -0.90 2.40 24.74", "Cu 0.90 4.00 25.69", "Cu 0.90 1.60 26.66", "Cu -0.90 3.20 27.63", "Cu 2.69 0.81 28.59", "Cu 0.90 2.45 29.57", "Mo 2.69 -0.07 15.53", "Mo -0.90 4.07 31.05"]}, "run_times": ["r²SCAN stresses of the perfect crystal, for its lattice, in VASP (1 atoms): 138 s on 16 vCPUs (AMD EPYC).", "PBEsol stresses of the perfect crystal, for its lattice, in VASP (1 atoms): 50 s on 16 vCPUs (AMD EPYC).", "RPBE stresses of the perfect crystal, for its lattice, in VASP (1 atoms): 86 s on 16 vCPUs (AMD EPYC).", "r²SCAN relaxation in VASP, 21 runs (30 atoms): 1,199 to 13,697 s each on 32 vCPUs (AMD EPYC, Intel Xeon).", "PBEsol relaxation in VASP, 25 runs (30 atoms): 342 to 5,136 s each on 32 vCPUs (AMD EPYC, Intel Xeon).", "RPBE relaxation in VASP, 23 runs (30 atoms): 472 to 6,376 s each on 32 vCPUs (AMD EPYC, Intel Xeon)."]}